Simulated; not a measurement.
{"film": "amorphous InGaZnO₄", "defect": "one H in an oxygen vacancy", "series": "Single H atoms in oxygen vacancies in amorphous InGaZnO₄, from site to site", "method": "Plane-wave PAW DFT in our DFT code, at the one k-point (¼, ¼, ¼) and at the film's own fixed lattice. r²SCAN found the structures, with the middle of a smooth cutoff at 330 eV in the searches and then at 540 eV. HSE06, DD-PBE0 and HISS are single points at those structures, at 510 eV. DD-PBE0 has 1/ε∞ = 0.276 of exact exchange, by the film's calculated ε∞, and HISS is a double range-separated hybrid. An even number of electrons was relaxed without spin, and then tested for a lower magnetic state in r²SCAN, but in the hybrids only at saddles with a narrow gap. \"HSE06, relaxed\" is no single point, but has each structure converged again in HSE06. At each charge DFT relaxed starting structures about the site, and for a full shell that stayed there a learned potential proposed more. The lowest form at the site was taken, which needn't be the lowest in the cell. Where hops were searched, it then settled, step by step, into any lower minimum that it reaches with its electrons kept, either over less than 0.2 eV or, if that minimum is no hop away, by a way no higher than its lowest hop. Values are for the settled form unless they say otherwise. Only forms with the H on metal were searched, and a hydroxyl beside trapped electrons may lie lower. Further electrons count as the defect's if a metal within 4.2 Å of the H has a good share of them, so their trap may be a new bond beside it. Some starts at −1 moved metals or an O by 1 to 3 Å to make room for one, and how fast such a form arises is unknown. The learned potential followed up only the first round of those starts, and only where that gave a new or lower form. A hop moves an O or H by over 1.5 Å to another site, or changes what an H is bonded to. It keeps any trapped electrons at every minimum and saddle on its way, and in r²SCAN has a barrier back of at least 0.15 eV. Its barrier is r²SCAN's highest saddle over the start, with no zero-point energy or correction for images. Where it has several, those within 0.1 eV of that one were tested too, and some lower ones, as where its prefactor is large. Its rate adds the waiting time over any of them that lengthens the wait by a quarter or more in some method. An untested one may still be the slowest. A rate is along that one way, and counts no time in any minimum but the start. A hop's end may fall further. A single hop may be undone, so these aren't the activation energies of diffusion. Climbing-image nudged elastic bands (NEBs) ran towards the likeliest neighbouring minima. A saddle was sought at each hump, and any that converged was relaxed down both sides, until saddles, or NEBs with no hump, joined the two ends, or a few rounds had run. The lowest hops found are given, with each sort of end in turn. Rates are from harmonic transition-state theory with quantum modes and no thermal expansion, times Skodje and Truhlar's tunnelling factor for a parabolic barrier. A prefactor is one saddle's rate divided by exp(−barrier/kT), so it includes the zero-point energy, which the barrier leaves out. Every method's rate has r²SCAN's prefactor, in which any other mode within 15 cm⁻¹ of zero counts as 15. The modes are the whole cell's, at the lower cutoff. Structures and charges are r²SCAN's. In, Ga and Zn count as bonded to O within 2.65, 2.35 and 2.5 Å, and to H within 2.45, 2.2 and 2.25. A bond to O is broken or made if it passes that by 0.15 Å on both sides. Coordinates are in Å from the O, the vacant site, the H or the middle of two H.", "film's_making": "The film is modelled by 8 cubic, periodic and stoichiometric cells of 168 atoms, with no surface and no hydrogen of their own. A learned potential cooled each from a melt, at 10 K/ps from 1,900 to 700 K, at no pressure. r²SCAN relaxed the cells to zero pressure, though a cube keeps a shear stress of about 1 GPa, and aged them: it put a vacancy (neutral, and +2) or a proton at each O, or a hydride beside each metal atom, relaxed, undid that and relaxed again, and kept any form that was over 0.04 eV lower with no O–O or metal–metal bond. A wider search can still find lower ones. A sputtered or ALD film isn't made so, and its structure may differ.", "known_errors": "At 34 sites r²SCAN's search was repeated with twice the effort and another seed. Of their 50 lowest barriers, 37 stayed within 0.05 eV. The rest moved by a median of 24%, and three several-fold, mostly as the defect began in another form. At the full cutoff and with opposite finite differences, 12 hops' r²SCAN prefactors moved by 0.08 of a decade (root mean square; 20%), but the harmonic approximation itself wasn't tested. Converged again in cells eight times as large, in r²SCAN at the lower cutoff, 61 barriers moved by 0.10 eV (root mean square; 12% of their mean), and most where the defect rearranges the film widely. Nine more had saddles whose filled level lay over r²SCAN's conduction edge or within 0.3 eV of it, and at least four of those ionised. Even with their electrons kept at the defect, the nine fell by 25% on average (17% in HSE06 at those structures), and two by over 75%. At the same structures, 31 r²SCAN barriers differed in VASP by 0.05 eV (root mean square; 6%). Against the RPA at the same structures, 36 barriers of defects with H were on average 12% lower in r²SCAN, and 7 to 8% in HSE06 and DD-PBE0, while HISS's scattered by 12%. For 24 of bare vacancies, the root mean square difference was 5% in HSE06 and DD-PBE0, 10% in r²SCAN and 14% in HISS.", "lab_check": "We found no measured barrier or rate that is known to be this defect's, so these values are unchecked. Models of films' anneals and transistors' drift that were built on like calculations have missed their tests against measurements.", "cell": {"atoms": "In24 Ga24 Zn24 O96", "side_Å": 12.75, "film's_density_g/cm³": 5.84}, "site": "cell 6, site 166 (InGaZn2), an O that was chosen at random, apart from its cell's others", "charges": [{"charge": "+1", "start": {"vacant_O_site_in_the_perfect_film": {"its_metals_(and_how_many_O_each_has)": "Ga at 1.89 Å (5 O), Zn at 2.07 Å (4 O), In at 2.13 Å (6 O), Zn at 2.15 Å (5 O)", "Bader_charge_e": -1.31, "electron's_potential_energy_over_the_mean_at_O_eV": 0.09}, "hydrogen_is": "H on metal", "hydrogen": [{"nearest_O_Å": 2.596, "its_metals": "Zn at 1.80 Å (3 O), In at 1.92 Å (5 O)", "Bader_charge_e": -0.47}]}, "search": "36 relaxations at neighbouring places, 20 NEBs and 25 saddles", "ionising": "It can give electrons to the conduction band, as it becomes a hydroxyl. In r²SCAN the lowest such way found has its top 0.98 eV over the start. That is only an upper bound, and has no rate, since the band lies well over its true edge at this k-point. That way is lower than any hop that was found at this charge, so in r²SCAN it would probably ionise first.", "hops": [{"hop": "from H on metal to a hydroxyl", "saddles_on_the_way": 1, "H_moves_Å": [4.06], "film's_change": {"furthest_move": "O by 2.17 Å", "move_over_0.5_Å": "1 O and 2 Zn", "bonds_broken": "2 In–O and 2 Ga–O", "bonds_made": "1 In–O and 1 Zn–O"}, "saddle": {"its_unstable_mode_moves_most": "H", "hydrogen": [{"nearest_O_Å": 1.466, "its_metals": "Ga at 1.65 Å (3 O), In at 2.11 Å (5 O)", "Bader_charge_e": -0.11}], "atoms_within_3.5_Å_of_the_moving_H_xyz": "H 0.00 0.00 0.00; O 1.46 -0.14 -0.07; Ga -1.19 0.47 1.05; In 0.40 -1.93 -0.75; O 0.06 0.82 2.52; Zn 1.96 0.77 1.74; Zn 2.27 1.28 -1.02; O -1.48 2.32 0.87; Zn -0.55 0.59 -3.02; O 0.17 -1.27 -2.88; Zn 0.24 3.21 0.37; O 1.98 2.47 0.68; O 0.83 -3.05 1.03; O -2.73 -0.01 1.91; O 1.24 1.44 -2.74; O -2.42 1.12 -2.21", "imaginary_wavenumber_cm⁻¹": 1057}, "end": {"hydrogen_is": "a hydroxyl", "hydrogen": [{"nearest_O_Å": 1.004, "next_O_Å": 1.57, "between_those_O_Å": 2.57, "nearest_O's_metals": "Zn at 1.91 Å (4 O), Zn at 2.10 Å (5 O), In at 2.28 Å (7 O)", "Bader_charge_e": 0.63}], "trapped_electrons": {"in_a_bond_whose_level_is_mixed_with_r²SCAN's_highest_valence_state,_or_lies_under_it": "In with 4 O (and gains 0.55 e), Ga with 3 O (and gains 0.72 e)", "closest_of_those_metals": "In–Ga at 2.77 Å, against 3.05 in the perfect film"}}, "end_over_the_start_eV": {"r²SCAN": -0.64, "HSE06": -0.67, "DD-PBE0": -0.66, "HISS": -0.58, "HSE06, relaxed": -0.66}, "barrier_eV": {"r²SCAN": 1.45, "HSE06": 1.53, "DD-PBE0": 1.56, "HISS": 1.69, "HSE06, relaxed": 1.53}, "barrier's_range_across_methods": {"eV": 0.25, "percent_of_their_mean": 16}, "zero-point_change_eV": -0.05, "rates": {"100 °C": {"prefactor_THz": 220.0, "log10_of_the_rate_per_second": {"r²SCAN": -5.2, "HSE06": -6.4, "DD-PBE0": -6.8, "HISS": -8.5, "HSE06, relaxed": -6.4}, "range_in_decades": 3.3, "H's_rate_over_D's": 2.3}, "250 °C": {"prefactor_THz": 130.0, "log10_of_the_rate_per_second": {"r²SCAN": 0.2, "HSE06": -0.7, "DD-PBE0": -1.0, "HISS": -2.2, "HSE06, relaxed": -0.7}, "range_in_decades": 2.4, "H's_rate_over_D's": 1.7}, "400 °C": {"prefactor_THz": 100.0, "log10_of_the_rate_per_second": {"r²SCAN": 3.2, "HSE06": 2.5, "DD-PBE0": 2.3, "HISS": 1.3, "HSE06, relaxed": 2.5}, "range_in_decades": 1.9, "H's_rate_over_D's": 1.5}}}, {"hop": "from H on metal to a hydroxyl", "saddles_on_the_way": 1, "H_moves_Å": [2.72], "film's_change": {"furthest_move": "O by 1.95 Å", "move_over_0.5_Å": "2 O, 1 In and 1 Zn", "bonds_broken": "3 In–O and 2 Ga–O", "bonds_made": "1 In–O and 1 Zn–O"}, "saddle": {"its_unstable_mode_moves_most": "H", "hydrogen": [{"nearest_O_Å": 1.487, "its_metals": "In at 1.77 Å (4 O), Zn at 1.97 Å (4 O)", "Bader_charge_e": -0.05}], "atoms_within_3.5_Å_of_the_moving_H_xyz": "H 0.00 0.00 0.00; O 0.07 -1.46 -0.28; In 0.91 1.45 0.43; Zn -1.81 -0.55 -0.54; Zn 1.53 -1.62 1.07; O 1.52 0.21 2.18; O -2.56 0.11 1.07; O -1.86 1.00 -1.90; O 0.86 1.93 -1.95; Zn 0.72 -2.03 -1.99; O 2.85 1.10 -0.35; Ga -0.34 0.93 -2.96; O -0.28 -0.93 -3.32", "imaginary_wavenumber_cm⁻¹": 885}, "end": {"hydrogen_is": "a hydroxyl", "hydrogen": [{"nearest_O_Å": 0.971, "next_O_Å": 2.13, "between_those_O_Å": 2.87, "nearest_O's_metals": "Zn at 2.03 Å (5 O), Zn at 2.12 Å (4 O), Zn at 2.13 Å (5 O)", "Bader_charge_e": 0.57}], "trapped_electrons": {"in_a_bond_whose_level_is_mixed_with_r²SCAN's_highest_valence_state,_or_lies_under_it": "In with 3 O (and gains 0.64 e), Ga with 3 O (and gains 0.66 e)", "closest_of_those_metals": "In–Ga at 2.65 Å, against 3.05 in the perfect film"}}, "end_over_the_start_eV": {"r²SCAN": -0.49, "HSE06": -0.59, "DD-PBE0": -0.6, "HISS": -0.62, "HSE06, relaxed": -0.58}, "barrier_eV": {"r²SCAN": 1.82, "HSE06": 1.85, "DD-PBE0": 1.89, "HISS": 2.01, "HSE06, relaxed": 1.85}, "barrier's_range_across_methods": {"eV": 0.19, "percent_of_their_mean": 10}, "zero-point_change_eV": -0.05, "rates": {"100 °C": {"prefactor_THz": 500.0, "log10_of_the_rate_per_second": {"r²SCAN": -9.9, "HSE06": -10.4, "DD-PBE0": -10.9, "HISS": -12.4, "HSE06, relaxed": -10.3}, "range_in_decades": 2.6, "H's_rate_over_D's": 2.0}, "250 °C": {"prefactor_THz": 350.0, "log10_of_the_rate_per_second": {"r²SCAN": -3.0, "HSE06": -3.3, "DD-PBE0": -3.7, "HISS": -4.8, "HSE06, relaxed": -3.3}, "range_in_decades": 1.8, "H's_rate_over_D's": 1.6}, "400 °C": {"prefactor_THz": 300.0, "log10_of_the_rate_per_second": {"r²SCAN": 0.9, "HSE06": 0.6, "DD-PBE0": 0.3, "HISS": -0.6, "HSE06, relaxed": 0.6}, "range_in_decades": 1.4, "H's_rate_over_D's": 1.5}}}, {"hop": "from H on metal to a hydroxyl", "saddles_on_the_way": 1, "H_moves_Å": [2.09], "film's_change": {"furthest_move": "O by 0.47 Å", "bonds_broken": "1 In–O and 1 Ga–O", "bonds_made": "1 Zn–O"}, "saddle": {"its_unstable_mode_moves_most": "H", "hydrogen": [{"nearest_O_Å": 1.396, "next_O_Å": 2.53, "between_those_O_Å": 2.87, "nearest_O's_metals": "Ga at 1.86 Å (4 O), Zn at 2.00 Å (4 O), Ga at 2.07 Å (5 O)", "its_metals": "In at 1.80 Å (4 O), Zn at 2.23 Å (4 O)", "Bader_charge_e": 0.02}], "atoms_within_3.5_Å_of_the_moving_H_xyz": "H 0.00 0.00 0.00; O 0.64 0.02 -1.24; In 0.71 -0.72 1.49; Zn -0.06 1.89 -1.17; Ga -0.54 -1.05 -2.20; O -2.05 -0.97 -1.12; Zn -2.61 0.55 -0.11; O 2.61 -0.94 0.50; O 0.18 -2.84 0.49; O 1.36 1.38 2.15; Ga 2.54 -0.81 -1.32; O -1.85 2.34 -0.30; Zn -1.80 -2.51 0.32; O 1.70 2.68 -0.76", "imaginary_wavenumber_cm⁻¹": 1236}, "end": {"hydrogen_is": "a hydroxyl", "hydrogen": [{"nearest_O_Å": 0.986, "next_O_Å": 2.54, "between_those_O_Å": 2.79, "nearest_O's_metals": "Ga at 1.91 Å (4 O), Zn at 2.07 Å (4 O), Ga at 2.21 Å (5 O)", "Bader_charge_e": 0.48}], "trapped_electrons": {"of_the_highest_filled_level": "In with 4 O has 21% (and gains 0.80 e), Ga with 4 O has 6% (and gains 0.21 e)", "closest_of_those_metals": "In–Ga at 2.93 Å, against 3.05 in the perfect film"}}, "end_over_the_start_eV": {"r²SCAN": 1.31, "HSE06": 1.32, "DD-PBE0": 1.37, "HISS": 1.54, "HSE06, relaxed": 1.31}, "barrier_eV": {"r²SCAN": 1.84, "HSE06": 1.89, "DD-PBE0": 1.94, "HISS": 2.1, "HSE06, relaxed": 1.89}, "barrier's_range_across_methods": {"eV": 0.27, "percent_of_their_mean": 14}, "zero-point_change_eV": -0.04, "rates": {"100 °C": {"prefactor_THz": 150.0, "log10_of_the_rate_per_second": {"r²SCAN": -10.6, "HSE06": -11.4, "DD-PBE0": -12.0, "HISS": -14.2, "HSE06, relaxed": -11.4}, "range_in_decades": 3.6, "H's_rate_over_D's": 2.9}, "250 °C": {"prefactor_THz": 71.0, "log10_of_the_rate_per_second": {"r²SCAN": -3.8, "HSE06": -4.4, "DD-PBE0": -4.8, "HISS": -6.4, "HSE06, relaxed": -4.4}, "range_in_decades": 2.6, "H's_rate_over_D's": 1.9}, "400 °C": {"prefactor_THz": 55.0, "log10_of_the_rate_per_second": {"r²SCAN": 0.0, "HSE06": -0.4, "DD-PBE0": -0.8, "HISS": -2.0, "HSE06, relaxed": -0.4}, "range_in_decades": 2.0, "H's_rate_over_D's": 1.6}}}]}], "note_on_the_runs": "A run of rough relaxations has up to four, with the time of all and the steps of the longest.", "run_times": ["rough r²SCAN relaxations of a search, in our DFT code, 9 runs (168 atoms): 356 to 539 s each on 8 vCPUs (AMD EPYC, Intel Xeon).", "rough r²SCAN bands, with their saddles and descents, in our DFT code, 20 runs (168 atoms): 140 to 1,949 s each on 8 vCPUs (AMD EPYC).", "r²SCAN saddle search and single point, in our DFT code, 4 runs (168 atoms): 229 to 353 s each on 8 vCPUs (AMD EPYC).", "single points in HSE06, DD-PBE0, HISS, with the search for lower states, in our DFT code, 6 runs (168 atoms): 38 to 94 s each on one H200.", "HSE06 saddle search and single point, in our DFT code, 3 runs (168 atoms): 37 to 68 s each on one H200.", "r²SCAN relaxation and single point, in our DFT code, 3 runs (168 atoms): 224 to 277 s each on 8 vCPUs (AMD EPYC).", "HSE06 relaxation and single point, in our DFT code, 3 runs (168 atoms): 20 to 29 s each on one H200.", "the whole cell's rough r²SCAN force constants, by finite differences, in our DFT code, 4 runs (168 atoms): 168 to 242 s each on one H200."]}